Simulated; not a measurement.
{"film": "amorphous Ga₂O₃", "defect": "one F in place of an O", "series": "F atoms in place of O in amorphous Ga₂O₃, from site to site", "method": "Plane-wave PAW DFT in our DFT code, at the one k-point (¼, ¼, ¼) and at the film's own fixed lattice. r²SCAN found the structures, with the middle of a smooth cutoff at 330 eV in the searches and then at 540 eV. HSE06, DD-PBE0 and HISS are single points at those structures, at 510 eV. DD-PBE0 has 1/ε∞ = 0.307 of exact exchange, by the film's calculated ε∞, and HISS is a double range-separated hybrid. An even number of electrons was relaxed without spin, and then tested for a lower magnetic state in r²SCAN, but not in the hybrids. \"HSE06, relaxed\" is no single point, but has each structure converged again in HSE06. At each charge DFT relaxed starting structures about the site. Where a first round of those gave a form of the wanted sort, with an even number of electrons, a learned potential proposed more. The lowest form of that sort was taken, which needn't be the lowest in the cell. Where hops were searched, it then settled, step by step, into any lower minimum that it reaches with its charge kept, either over less than 0.2 eV or, if that minimum is no hop away, by a way no higher than its lowest hop. The film wasn't annealed about it. At +1 it's the ion F⁻ at the chosen O's site, or within 2.5 Å of it. At −1, r²SCAN searched for a form that traps two further electrons on metals, of which one lies within 4.2 Å of that site or of the ion. Where there is none, or the level (+1/−1) lies over the conduction edge, it's a shallow donor as far as this search shows, and any such trap is at most metastable. Its starts had the ion at or beside its site, so that form and level are for an ion that has had no time to diffuse away. Parting into a neutral vacancy and a distant ion is often lower, and is estimated apart, where both were calculated. That adds the vacancy's formation energy to that of the added ion that is its cell's lowest in r²SCAN, with no interaction or barrier. Charge 0 wasn't searched, since all three traps of one electron that we tested gave it to the band in a larger cell. A hop moves the defect by over 1.5 Å, or changes which anions are bonded to each other. It keeps its charge all the way, and in r²SCAN has a barrier back of at least 0.15 eV. Ways on which the charge leaves for a band weren't aimed at, and don't count. A move of under 2.5 Å counts only if the ion both loses a metal and gains one. Changing places with an O was hardly searched. A hop may only cross the void that it's in, and leaving that can take several times as much, so the lowest doesn't show how mobile it is. Its hops were aimed at places between the film's atoms. Most leave its own site vacant, though an O may move in. Those by way of a second vacancy, which may be far lower, weren't searched. A hop's barrier is r²SCAN's highest saddle over the start, with no zero-point energy or correction for images. Where it has several, those within 0.1 eV of that one were tested too, and some lower ones, as where its prefactor is large. Its rate adds the waiting time over any of them that lengthens the wait by a quarter or more in some method. An untested one may still be the slowest. A rate is along that one way, and counts no time in any minimum but the start. A hop's end may fall further. A single hop may be undone, so these aren't the activation energies of diffusion. Climbing-image nudged elastic bands (NEBs) ran towards the likeliest neighbouring minima. A saddle was sought at each hump, and any that converged was relaxed down both sides, until saddles, or NEBs with no hump, joined the two ends, or a few rounds had run. The lowest hops found are given, with each sort of end in turn. Rates are from harmonic transition-state theory with quantum modes and no thermal expansion, times Skodje and Truhlar's tunnelling factor for a parabolic barrier. A prefactor is one saddle's rate divided by exp(−barrier/kT), so it includes the zero-point energy, which the barrier leaves out. Every method's rate has r²SCAN's prefactor, in which any other mode within 15 cm⁻¹ of zero counts as 15. The modes are the whole cell's, at the lower cutoff. Structures and charges are r²SCAN's. A way that was still unjoined after a few rounds of NEBs was dropped, unless those put it under every joined hop, in which case more were run. In, Ga and Zn count as bonded to O, F or N within 2.65, 2.35 and 2.5 Å, and to Cl within 0.35 more. Two anions are bonded within 2.1 Å, or 2.3 with Cl. A metal's count of O leaves out an added O₂. Its bond to O is broken or made if it passes that length by 0.15 Å on both sides.", "film's_making": "The film is modelled by 8 cubic, periodic and stoichiometric cells of 180 atoms, with no surface and no hydrogen of their own. A learned potential cooled each from a melt, at 10 K/ps from 1,900 to 700 K, at no pressure. r²SCAN relaxed the cells to zero pressure, though a cube keeps a shear stress of about 1 GPa, and aged them: it put a vacancy (neutral, and +2) or a proton at each O, or a hydride beside each metal atom, relaxed, undid that and relaxed again, and kept any form that was over 0.04 eV lower with no O–O or metal–metal bond. A wider search can still find lower ones. A sputtered or ALD film isn't made so, and its structure may differ.", "known_errors": "At 14 sites of seven such defects in two compositions, r²SCAN's search was repeated with about twice the starts and paths. Two, of F and Cl in an O's place, found lower starts and hadn't ended. Of the others' 14 lowest barriers, eight stayed within 0.05 eV, and six fell, by 3 to 23%, so a lower hop is often missed. Converged again in cells four times as large, in r²SCAN at the lower cutoff, 13 barriers moved by 0.06 eV (root mean square; 4% of their mean), and one of them by about 20%. Another, which moves 26 atoms, didn't converge there. At the same structures, 94 r²SCAN barriers, none of them O₂'s, differed in VASP by 0.05 eV (root mean square; 4% of their mean), and the oxide ion's by 9%. Against the RPA at the same structures, 131 barriers of F, Cl, N₂ and the oxide ion differed by 8% in r²SCAN, 4% in HSE06, 5% in DD-PBE0 and 14% in HISS (root mean squares, over their mean of 1.3 eV). These defects' prefactors weren't tested, and nor was the harmonic approximation.", "lab_check": "We know of no measured barrier or rate that is surely this defect's, so these values are unchecked.", "cell": {"atoms": "Ga72 O108", "side_Å": 12.87, "film's_density_g/cm³": 5.26}, "site": "cell 5, site 112 (Ga3), an O that was chosen at random, apart from its cell's others", "charges": [{"charge": "+1", "start": {"it_is": "a fluoride ion", "its_anions": [{"atom": "F", "its_metals_(and_how_many_O_each_has)": "Ga at 1.83 Å (3 O), Ga at 2.15 Å (4 O)", "Bader_charge_e": -0.78}]}, "search": "18 relaxations at neighbouring places, 7 NEBs and 5 saddles, some of which may be the same", "hops": [{"hop": "F moves to another place", "its_move_Å": 4.49, "its_metals": {"kept": "none", "lost": "Ga2", "gained": "Ga2"}, "from_its_site_at_the_start_and_the_end_Å": [0.8, 4.1], "an_O_ends_within_1_Å_of_where_it_was": false, "saddles_on_the_way": 2, "film's_change": {"furthest_move": "F by 4.49 Å", "move_over_0.5_Å": "1 F and 2 O", "bonds_broken": "2 Ga–O", "bonds_made": "1 Ga–O"}, "saddle": {"its_unstable_mode_moves_most": "F", "its_anions": [{"atom": "F", "its_metals_(and_how_many_O_each_has)": "Ga at 1.94 Å (4 O), Ga at 2.06 Å (4 O)", "Bader_charge_e": -0.8}], "atoms_within_3.5_Å_of_the_moving_F_xyz": "F 0.00 0.00 0.00; Ga 0.22 -0.99 1.65; Ga 1.69 -0.58 -1.02; O 1.55 -1.69 0.53; O 0.82 0.74 -2.09; Ga -1.47 1.61 1.08; O -1.36 0.07 2.05; Ga -0.69 1.79 -1.68; O -2.22 1.30 -0.58; O -0.16 2.64 0.13; O -1.02 -2.35 1.97; O 3.21 0.50 -0.52; Ga -2.68 -1.31 1.80", "imaginary_wavenumber_cm⁻¹": 89}, "end": {"it_is": "a fluoride ion", "its_anions": [{"atom": "F", "its_metals_(and_how_many_O_each_has)": "Ga at 1.99 Å (4 O), Ga at 2.02 Å (4 O)", "Bader_charge_e": -0.8}]}, "end_over_the_start_eV": {"r²SCAN": 0.34, "HSE06": 0.39, "DD-PBE0": 0.44, "HISS": 0.49, "HSE06, relaxed": 0.39}, "barrier_eV": {"r²SCAN": 0.78, "HSE06": 0.88, "DD-PBE0": 0.96, "HISS": 1.12, "HSE06, relaxed": 0.89}, "barrier's_range_across_methods": {"eV": 0.33, "percent_of_their_mean": 36}, "zero-point_change_eV": -0.05, "rates": {"100 °C": {"prefactor_THz": 2.2, "log10_of_the_rate_per_second": {"r²SCAN": 1.8, "HSE06": 0.4, "DD-PBE0": -0.7, "HISS": -2.8, "HSE06, relaxed": 0.3}, "range_in_decades": 4.5}, "250 °C": {"prefactor_THz": 1.6, "log10_of_the_rate_per_second": {"r²SCAN": 4.7, "HSE06": 3.7, "DD-PBE0": 2.9, "HISS": 1.4, "HSE06, relaxed": 3.6}, "range_in_decades": 3.2}, "400 °C": {"prefactor_THz": 1.4, "log10_of_the_rate_per_second": {"r²SCAN": 6.3, "HSE06": 5.5, "DD-PBE0": 4.9, "HISS": 3.8, "HSE06, relaxed": 5.5}, "range_in_decades": 2.5}}}], "barriers_of_the_other_hops_that_were_found,_in_r²SCAN_at_the_lower_cutoff_eV": [1.34, 1.67]}], "note_on_the_runs": "A run of rough relaxations has up to four, with the time of all and the steps of the longest.", "run_times": ["rough r²SCAN relaxations of a search, in our DFT code, 5 runs (180 atoms): 664 to 1,372 s each on 4 vCPUs (AMD EPYC, Intel Xeon).", "rough r²SCAN bands, with their saddles and descents, in our DFT code, 7 runs (180 atoms): 442 to 2,613 s each on 4 vCPUs (AMD EPYC, Intel Xeon).", "r²SCAN saddle search and single point, in our DFT code (180 atoms): 755 s on 8 vCPUs (Intel Xeon).", "single points in HSE06, DD-PBE0, HISS, with the search for lower states, in our DFT code, 2 runs (180 atoms): 1,294 to 2,700 s each on 16 vCPUs (Intel Xeon).", "HSE06 saddle search and single point, in our DFT code (180 atoms): 1,113 s on 16 vCPUs (Intel Xeon).", "r²SCAN relaxation and single point, in our DFT code (180 atoms): 191 s on 8 vCPUs (AMD EPYC).", "HSE06 relaxation and single point, in our DFT code (180 atoms): 828 s on 16 vCPUs (Intel Xeon).", "the whole cell's rough r²SCAN force constants, by finite differences, in our DFT code, 2 runs (180 atoms): 230 to 245 s each on one H100."]}